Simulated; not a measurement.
{"material": "Pm-3m HfRu(110) on F-43m CdTe(110)", "family": "metals on semiconductors and insulators", "design": {"substrate": "CdTe", "film": "HfRu", "fit": 1}, "method": "One abrupt interface between two stoichiometric slabs in vacuum, at 0 K, with the film strained to the substrate. Each crystal was relaxed beforehand in r²SCAN+rVV10 in VASP. The learned potential PET-MAD ranked its faces and endings, and with D3 chose the arrangement, and but for a ferromagnet set the film's thinning and inner displacements and each slab's far face, which DFT holds as they are. r²SCAN+rVV10 in our DFT code (PAW, 480 eV, dipole correction) relaxed up to 6 Å on each side of the interface, and the same atoms of each slab alone, for up to three pairs of endings. The values are those of the pair with the highest work of separation less what its two cuts cost in the potential. Band edges are those of the unstrained bulk crystals in HSE06, plus any spin–orbit shift from r²SCAN in VASP, lined up by the atoms' potentials in each slab's middle, and followed to the interface along any field there.", "check_against_measurements": {"summary": "The barriers were compared with published measurements on 249 pairs, whatever face was measured and with a pair's two barriers related by its measured gap, and were 0.45 eV off for electrons and 0.53 for holes (root mean square), with the largest misses on wide gaps. Their differences between two substrates under one metal beat predicting none, though for electrons only narrowly without the gaps of over 5 eV, but those between two metals on one substrate didn't: they were 0.44 eV off against 0.38, though 70% of those measured at 0.2 eV or more had the right sign. The works were compared with those of 62 pairs, mostly from liquid drops on ceramics or glass and then raised by 28% (the median by which the solid metals' calculated surface energies exceed their liquids' measured surface tensions), and were 0.76 J/m² too high on average, most of all on nitrides, SiC and diamond, and their differences were worse than predicting none (1.04 against 0.54 J/m²). The dipole is unchecked. Where two metals' barriers were calculated to differ by 0.65 eV or more, the measured difference was typically a third of that, so a ranking of metals is the calculation's, and may not hold in real contacts. The 25 electron barriers that were calculated at 0.6 eV or less, with 1.5 eV or more for holes, were 0.5 eV too low on average. About a fifth of the library was added after this comparison: most of its magnets, ordered alloys and semimetals, every crystal of over 24 atoms, and those with Pr, Nd or a noble gas. Eleven electron barriers with those metals, seven of them Cr's, were then 0.77 eV off, or 0.43 without Cr on BN, which was 2.2 eV too low. Three more were stopped unfinished.", "properties": {"electron barrier": {"bar": "missed, with an error in a change of substrate of 0.63 eV, against a bar of 0.40 and 1.31 for predicting no change", "least_change_taken_as_resolved": "0.65 eV"}, "hole barrier": {"bar": "missed, with an error in a change of substrate of 0.80 eV, against a bar of 0.40 and 1.71 for predicting no change", "least_change_taken_as_resolved": "0.8 eV"}}, "failed": {"a barrier's change between two metals on one substrate": "an error of 0.44 eV, against a bar of 0.40 and 0.38 for predicting no change", "work of separation": "an error in a change of 1.04 J/m², against a bar of 0.45 and 0.54 for predicting no change"}}, "known_limit": "Against measurements of liquid metals on crystals with a gap, this method's works of separation did worse than predicting no change. They are those of ideal, clean faces, and can be many times the measured ones, above all on diamond, SiC and nitrides. Our DFT code often warns that a k-mesh, which is shifted off Γ, lacks the crystal's symmetry. For 107 bulk crystals with that warning, the HSE06 gaps were within 0.1 eV of VASP's. Its effect on the slabs is untested.", "warnings": ["Nothing tests whether the two crystals would react, or whether this interface could be grown. Other faces, endings or oxygen contents can give very different values."], "caution": "Some of these results are doubtful; see the notes after them.", "substrate": {"formula": "CdTe", "space_group": "F-43m", "lattice_lengths_A": [6.527, 6.527, 6.527], "face": "(110)", "cells_in_the_ending": 1, "outer_planes_before_relaxing": "CdTe, CdTe at 2.3 Å", "hse06_gap_eV": 1.29, "spin_orbit_coupling_included": true, "bare_ionisation_energy_eV": 5.45, "bare_electron_affinity_eV": 4.16}, "film": {"formula": "HfRu", "space_group": "Pm-3m", "lattice_lengths_A": [3.219, 3.219, 3.219], "face": "(110)", "cells_in_the_ending": 1, "outer_planes_before_relaxing": "HfRu, HfRu at 2.3 Å", "bare_work_function_eV": 4.43}, "fit": "2 cells of HfRu(110) on 1 of CdTe(110), with [1-10] along [1-10], in 30.1 Å² and 44 atoms; the film is strained by +1.4% and +1.4% in the plane and −1.0% along its normal", "values": {"electron_barrier_eV": -0.29, "hole_barrier_eV": 1.58, "work_of_separation_J_per_m2": 1.83, "shortest_distance_across_A": 2.7, "interface_dipole_eV": 0.56}, "standard_errors": {"electron_barrier_eV": 0.29, "hole_barrier_eV": 0.29}, "definitions": {"electron_barrier_eV": "The substrate's conduction edge less the Fermi level.", "hole_barrier_eV": "The Fermi level less the substrate's valence edge.", "work_of_separation_J_per_m2": "The energy to part the interface into two relaxed slabs, with the film still strained.", "shortest_distance_across_A": "The shortest distance between an atom of the substrate and one of the film.", "interface_dipole_eV": "How far joining raises the film's levels against the substrate's, from where a common vacuum level puts them.", "standard_errors": "Rough allowances for tied endings, a field in a slab or charge in r²SCAN's bands. They aren't statistical, and leave out the method's own error."}, "search": ["the learned potential PET-MAD, with D3's dispersion, relaxed 32 placings, and has a work of separation of 2.04 J/m² for this one", "CdTe ends, before relaxing and in one cell of its face, in CdTe, CdTe at 2.3 Å", "HfRu ends, before relaxing and in one cell of its face, in HfRu, HfRu at 2.3 Å"], "other_endings": [], "bonding": "shortest distance across 2.70 Å (Ru–Te, the film's atom first); contacts within 1.17 times their covalent radii and 0.7 Å of both atoms' shortest: Ru–Te 6.6 per nm² at 2.70–2.76 Å, Ru–Cd 6.6 per nm² at 2.74–2.79 Å, Hf–Te 6.6 per nm² at 3.04–3.06 Å, Hf–Cd 6.6 per nm² at 3.19–3.20 Å", "structure": {"cell_A": [[4.615, 0.0, 0.0], [0.0, 6.527, 0.0], [0.0, 0.0, 48.0]], "symbols": "Cd Te Cd Te Cd Te Cd Te Cd Te Cd Te Cd Te Cd Te Cd Te Cd Te Hf Ru Hf Ru Hf Ru Hf Ru Hf Ru Hf Ru Hf Ru Hf Ru Hf Ru Hf Ru Hf Ru Hf Ru", "substrate_atoms": 20, "positions_from_the_learned_potential_A": [[2.3, 3.73, 7.59], [4.61, 5.04, 6.78], [4.61, 6.46, 9.2], [2.3, 1.58, 9.33], [2.31, 3.26, 11.59], [0.0, 4.9, 11.59], [0.0, 6.53, 13.9], [2.31, 1.63, 13.9], [2.31, 3.26, 16.21], [0.0, 4.9, 16.21], [0.0, 0.0, 18.52], [2.31, 1.63, 18.52], [2.31, 3.26, 20.82], [0.0, 4.9, 20.82], [0.0, 0.0, 23.13], [2.31, 1.63, 23.13], [2.32, 3.41, 25.21], [0.01, 5.14, 25.64], [2.34, 5.26, 27.71], [2.36, 1.94, 27.74], [2.34, 1.95, 41.22], [0.03, 3.58, 41.02], [0.03, 1.95, 38.97], [2.34, 3.58, 38.93], [2.34, 1.95, 36.66], [0.03, 3.58, 36.66], [0.03, 1.95, 34.41], [2.34, 3.58, 34.41], [2.34, 1.95, 32.12], [0.03, 3.58, 32.12], [0.04, 1.94, 29.74], [2.34, 3.55, 29.95], [2.34, 5.21, 41.22], [0.03, 0.32, 41.02], [0.03, 5.21, 38.97], [2.34, 0.32, 38.93], [2.34, 5.21, 36.66], [0.03, 0.32, 36.66], [0.03, 5.21, 34.42], [2.34, 0.32, 34.41], [2.34, 5.21, 32.16], [0.03, 0.31, 32.13], [0.03, 5.19, 29.95], [2.34, 0.33, 29.97]], "relaxed_positions_A": [[2.3, 3.73, 7.59], [4.61, 5.04, 6.78], [4.61, 6.46, 9.2], [2.3, 1.58, 9.33], [2.31, 3.26, 11.59], [0.0, 4.9, 11.59], [0.0, 6.53, 13.9], [2.31, 1.63, 13.9], [2.31, 3.26, 16.21], [0.0, 4.9, 16.21], [0.0, 0.0, 18.52], [2.31, 1.63, 18.52], [2.31, 3.26, 20.82], [0.0, 4.9, 20.82], [0.0, 0.0, 23.13], [2.31, 1.63, 23.13], [2.32, 3.4, 25.25], [0.01, 5.15, 25.64], [2.33, 5.27, 27.74], [2.36, 1.96, 27.76], [2.34, 1.94, 41.22], [0.03, 3.58, 41.02], [0.03, 1.95, 38.97], [2.34, 3.58, 38.93], [2.34, 1.95, 36.66], [0.03, 3.58, 36.66], [0.03, 1.94, 34.42], [2.34, 3.58, 34.41], [2.34, 1.95, 32.15], [0.03, 3.56, 32.12], [0.04, 1.93, 29.76], [2.34, 3.55, 29.95], [2.34, 5.21, 41.22], [0.03, 0.31, 41.02], [0.03, 5.21, 38.97], [2.34, 0.31, 38.93], [2.34, 5.21, 36.66], [0.03, 0.31, 36.66], [0.03, 5.21, 34.43], [2.34, 0.31, 34.41], [2.34, 5.21, 32.18], [0.03, 0.32, 32.13], [0.03, 5.19, 29.95], [2.34, 0.32, 29.99]], "largest_force_eV_per_A": 0.015}, "notes_on_the_results": {"warnings": ["The Fermi level has reached r²SCAN's own conduction band, whose carriers hold it back, so the barriers are less sure. The edges are read just behind the relaxed atoms.", "A negative barrier's size isn't reliable, since the edges were corrected after the charge had settled, and the k-mesh misses the band's extremum. It means that there is little or no barrier, and that the other is about the gap.", "The interface has rearranged, moving an atom of Cd in CdTe by 2.6 Å. The work includes that, and another search could end elsewhere."]}, "run_times": ["structure search with the learned potential PET-MAD and D3 (44 atoms): 80 s on 16 vCPUs (AMD EPYC).", "r²SCAN+rVV10 potentials and edges of a bulk crystal in our DFT code (2 atoms): 4 s on 16 vCPUs (AMD EPYC).", "HSE06 band edges of a bulk crystal in our DFT code (2 atoms): 9 s on 16 vCPUs (AMD EPYC).", "r²SCAN+rVV10 relaxation of a slab in our DFT code, 3 runs (20 to 44 atoms): 17 to 181 s each on 16 vCPUs (AMD EPYC).", "r²SCAN+rVV10 single point of a slab in our DFT code, 3 runs (20 to 44 atoms): 41 to 144 s each on 16 vCPUs (AMD EPYC, Intel Xeon)."]}